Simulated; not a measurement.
{"property": "nucleation of a metal on a surface: a small cluster, flat against heaped", "metal": "Cu", "atoms": 6, "substrate": "monolayer 1T-SnS₂", "series": ["Cu clusters on monolayer 1T-SnS₂, by the number of atoms", "Clusters of 6 atoms on monolayer 1T-SnS₂, by the metal", "Clusters of 6 Cu atoms, by the substrate"], "slab": "It's one free-standing layer. Its cell has 48 atoms.", "method": "Plane-wave PAW DFT, with a dipole correction, a 2×2 k-mesh and 0.03 eV of Gaussian smearing, from which the energies are extrapolated to none. r²SCAN+rVV10 (cutoff 450 eV) chose the structures. PBEsol (420 eV) and rev-vdW-DF2 (420 eV) relaxed those again wherever they give a value, with no wider search. Each of these has its own lattice constant. HSE06+D3(BJ) (420 eV) gives single points on r²SCAN+rVV10's structures. In the DFT code each final energy had a search for lower electronic states with collinear spins, which doesn't try every magnetic order. There is no spin–orbit, zero-point or thermal term, and no vibrations were calculated. The free atom is in each method's lowest state, which needn't be the real atom's.", "search": "The learned potentials PET-MAD-S v1.6.0 and PET-OMat-S v1.0.0 (with D3) and a third one relaxed 506 random, grown and altered starts, and any that split or came within 4.3 Å of its periodic image was dropped. r²SCAN+rVV10 at 450 eV on a 1×1 k-mesh shifted off Γ began to relax 21 of their low structures, and went on with 7, of which 4 had the full settings. A potential also chose some of the relaxations' steps, but every structure here ends on DFT's own forces (at most 0.06 eV/Å, or 0.08 in the other relaxed methods).", "definitions": "A cluster is heaped if an atom sits on top of others, or stands over 1.2 Å above one and clearly further from the slab, so an upright one counts. Any other is called flat, and can be tilted, puckered or even three-dimensional. Either may be a saddle. One under which a bond of the slab has parted counts apart, as reacted. Reactions, alloying and defects weren't searched for. But for their difference, the energies are of the lower of flat and heaped, and a positive binding is a gain.", "known_errors": "This method missed our own marks against measurements. In r²SCAN+rVV10, dimers' binding on metals had a median error of 47% (0.09 eV; always guessing the measured median gives 34%), too strong in 6 of 14, with the right sign in 10 of 11 changes over 0.1 eV. Lone atoms' binding, nearly all on metals, had a median error of 26% (0.53 eV; always guessing the measured median gives 15%), too strong in 21 of 26, with the right sign in 48 of 62 changes over 0.1 eV. Whether the flat cluster of six is the lower gave the observed wetting in 50 of 59 pairs, and wrongly said 'wets' in 9 and 'does not wet' in 0, while guessing that metals alone are wetted gets 50. No nitride, silica or passivated face was among these. A search of twice the effort from another seed, on 25 random pairs of this sort, ended over 0.1 eV lower for 8 of 129 structures and as much higher for 1 (by at most 1.2 eV, or 11% of that one's binding against free atoms). It found 6 forms that the first hadn't, and missed 3. With a denser mesh (and a metal one layer thicker) or a wider sheet, the binding per atom of 12 clusters of four against free atoms moved by at most 0.09 eV (2%). Heaped less flat moved by at most 0.11 eV (10% of its mean size), but for one case whose new search missed the lowest heap, by 2.0 eV.", "doubts": ["Some of these results are doubtful; see the notes after them."], "note": "Its flat form's atoms differ in height by 1.8 Å, so that form isn't a level layer.", "energies_eV": {"heaped less flat, for the whole cluster (positive if flat is lower)": {"r²SCAN+rVV10": -0.39, "PBEsol": -0.42, "rev-vdW-DF2": -0.38, "HSE06+D3(BJ)": -0.65}, "binding per atom, against lone adatoms": {"r²SCAN+rVV10": -0.19, "PBEsol": -0.28, "rev-vdW-DF2": -0.24, "HSE06+D3(BJ)": -0.09}, "binding of the last atom, against a lone adatom": {"r²SCAN+rVV10": 0.08, "PBEsol": -0.16, "rev-vdW-DF2": -0.14}, "energy per atom over the bulk metal": {"r²SCAN+rVV10": 1.16, "PBEsol": 1.0, "rev-vdW-DF2": 0.9}, "binding per atom, against free atoms": {"r²SCAN+rVV10": 2.98, "PBEsol": 3.08, "rev-vdW-DF2": 2.7, "HSE06+D3(BJ)": 2.57}, "binding against two clusters, of 4 and 2 atoms": {"r²SCAN+rVV10": 0.58, "PBEsol": 0.42, "rev-vdW-DF2": 0.4, "HSE06+D3(BJ)": 0.6}}, "agreement_on_the_sign": {"heaped less flat, for the whole cluster (positive if flat is lower)": "all 4 methods agree", "binding per atom, against lone adatoms": "all 4 methods agree"}, "reacted_over_the_lowest_intact_in_r²SCAN+rVV10_eV": -3.68, "structures_in_r²SCAN+rVV10": {"surface_cell_ang": [[14.62, 0.0], [7.31, 12.66]], "flat": {"shape": "three-dimensional", "raised_atoms": 0, "distances_between_neighbours_ang": [2.32, 2.33, 2.36, 2.37, 2.39, 2.39, 2.42, 2.57, 2.7], "each_atom's_nearest_in_the_slab_ang": ["S 2.16", "S 2.21", "S 2.23, S 2.48", "S 2.27, S 2.28, S 2.29, Sn 2.49", "S 2.16", "S 2.20"], "heights_over_the_clean_slab's_highest_atom_but_H_ang": [2.08, 1.85, 1.27, 0.27, 1.94, 2.11], "largest_move_of_a_slab_atom_but_H_ang": 0.76, "bader_charge_e": 1.49, "atoms'_Hirshfeld_moments_muB": [0.0, 0.0, 0.0, 0.0, 0.0, 0.0], "moment_of_the_cell_muB": 0.0, "highest_filled_and_lowest_empty_level_on_the_mesh_from_the_vacuum_eV": [-4.9, -4.72], "binding_within_the_cluster_lifted_off_and_frozen_eV": 10.82, "binding_of_that_frozen_cluster_to_the_slab_eV": 6.66, "distance_to_its_periodic_image_ang": 9.1, "atoms_from_its_middle_ang": ["Cu -0.44 -1.14 0.49", "Cu -1.90 0.75 0.26", "Cu -0.90 2.84 -0.31", "Cu 0.94 -2.60 -1.32", "Cu 1.87 -0.87 0.35", "Cu 0.44 1.01 0.53"], "nearest_slab_atoms_ang": ["S 2.96 -1.54 -1.39", "S -1.09 -1.55 -1.53", "S 0.92 1.67 -1.52", "S -2.82 1.62 -1.54", "S -0.92 4.71 -1.53", "S 0.90 -4.86 -1.42", "Sn 0.88 -2.59 -3.81"]}, "heaped": {"shape": "three-dimensional", "raised_atoms": 2, "distances_between_neighbours_ang": [2.29, 2.4, 2.45, 2.48, 2.49, 2.52, 2.54, 2.55, 2.64, 2.66, 3.26], "each_atom's_nearest_in_the_slab_ang": ["S 2.25, S 2.26, S 2.27, Sn 2.52", "S 2.27, S 2.35, S 2.47", "S 2.17", "S 3.37", "S 2.23, S 2.25, S 2.52, Sn 2.53", "S 2.33, S 2.34"], "heights_over_the_clean_slab's_highest_atom_but_H_ang": [0.22, 1.28, 2.23, 2.68, 0.22, 1.38], "largest_move_of_a_slab_atom_but_H_ang": 0.84, "bader_charge_e": 1.78, "atoms'_Hirshfeld_moments_muB": [0.0, 0.0, 0.0, 0.0, 0.0, 0.0], "moment_of_the_cell_muB": 0.0, "highest_filled_and_lowest_empty_level_on_the_mesh_from_the_vacuum_eV": [-5.03, -4.72], "binding_within_the_cluster_lifted_off_and_frozen_eV": 10.89, "binding_of_that_frozen_cluster_to_the_slab_eV": 6.98, "distance_to_its_periodic_image_ang": 10.8, "atoms_from_its_middle_ang": ["Cu 0.93 2.20 -1.11", "Cu 1.00 -1.99 -0.06", "Cu 1.02 0.49 0.89", "Cu -0.78 -0.85 1.35", "Cu -1.04 -1.04 -1.11", "Cu -1.12 1.19 0.04"], "nearest_slab_atoms_ang": ["S 1.27 -0.04 -1.19", "S -2.86 0.25 -1.20", "S -0.81 -3.28 -1.15", "S -1.08 3.20 -1.15", "S 2.92 3.28 -1.17", "S 2.69 -3.06 -1.29", "Sn 0.90 2.09 -3.63", "Sn -0.83 -0.91 -3.63"]}, "reacted": {"shape": "three-dimensional", "distances_between_neighbours_ang": [2.41, 2.41, 2.47, 2.47, 2.51, 2.51, 2.55, 2.55, 2.65, 2.76], "each_atom's_nearest_in_the_slab_ang": ["S 2.21, S 2.25", "S 2.19, S 2.19", "S 2.40, Sn 2.59, Sn 2.62, Sn 2.62", "S 2.22, S 2.25, S 2.42", "S 2.21, S 2.25", "S 2.22, S 2.25, S 2.42"], "heights_over_the_clean_slab's_highest_atom_but_H_ang": [1.14, -0.12, -0.65, 0.33, 1.14, 0.33], "slab_bonds_parted": {"S–Sn": 5}, "largest_move_of_a_slab_atom_but_H_ang": 1.72, "bader_charge_e": 2.03, "atoms'_Hirshfeld_moments_muB": [0.0, 0.0, 0.0, 0.0, 0.0, 0.0], "moment_of_the_cell_muB": 0.0, "highest_filled_and_lowest_empty_level_on_the_mesh_from_the_vacuum_eV": [-5.54, -4.94], "distance_to_its_periodic_image_ang": 10.3, "atoms_from_its_middle_ang": ["Cu -1.31 0.84 0.78", "Cu -1.93 -1.11 -0.48", "Cu 0.32 0.19 -1.01", "Cu 0.49 2.45 -0.03", "Cu 0.07 -1.55 0.78", "Cu 2.36 -0.80 -0.03"], "nearest_slab_atoms_ang": ["S -1.24 -3.16 -0.11", "S -3.35 0.51 -0.11", "S 0.80 0.46 1.32", "S 2.44 3.50 -0.23", "S 4.25 0.36 -0.23", "S -1.50 3.47 -0.23", "S 2.26 -3.04 -0.23", "Sn -1.22 -0.71 -2.89", "Sn 0.47 2.23 -2.64", "Sn 2.16 -0.71 -2.64", "S -3.36 -1.94 -3.40"]}}, "states_in_HSE06+D3(BJ)": {"flat": {"moment_of_the_cell_muB": 0.0, "highest_filled_and_lowest_empty_level_on_the_mesh_from_the_vacuum_eV": [-4.87, -4.48]}, "heaped": {"moment_of_the_cell_muB": 0.0, "highest_filled_and_lowest_empty_level_on_the_mesh_from_the_vacuum_eV": [-5.17, -4.47]}, "clean slab": {"band_edges_from_the_vacuum_on_a_3x3_mesh_through_Gamma_eV": [-7.41, -4.94]}, "D3's_part_of_heaped_less_flat_which_can_jump_with_coordination_eV": -0.03}, "lone_adatom": {"binding_against_the_free_atom_eV": {"r²SCAN+rVV10": 3.17, "PBEsol": 3.36, "rev-vdW-DF2": 2.93, "HSE06+D3(BJ)": 2.67}, "in_r²SCAN+rVV10": {"each_atom's_nearest_in_the_slab_ang": ["S 2.22, S 2.22, S 2.23, Sn 2.48"], "heights_over_the_clean_slab's_highest_atom_but_H_ang": [0.1], "largest_move_of_a_slab_atom_but_H_ang": 0.91, "bader_charge_e": 0.46, "atoms'_Hirshfeld_moments_muB": [0.2], "moment_of_the_cell_muB": 1.0, "highest_filled_and_lowest_empty_level_on_the_mesh_from_the_vacuum_eV": [-5.49, -5.35]}}, "free_atom's_unpaired_electrons": {"r²SCAN+rVV10": 1.0, "PBEsol": 1.0, "rev-vdW-DF2": 1.0, "HSE06+D3(BJ)": 1.0}, "bulk_metal_cohesive_energy_eV": {"r²SCAN+rVV10": 4.14, "PBEsol": 4.08, "rev-vdW-DF2": 3.6}, "clean_slab_in_r²SCAN+rVV10": {"band_edges_from_the_vacuum_on_a_3x3_mesh_through_Gamma_eV": [-7.12, -5.16]}, "other_runs": "Those of the lone adatom, the clean slab and the other references are in this pair's record of two atoms, and each smaller cluster's in its own.", "notes_on_the_results": {"doubts": ["With 3 Cu, a flat structure that was about 1.3 eV lower on the rough settings didn't keep that form as it was relaxed further. So the flat one that is left lies high, and the energies that would rest on it are left out.", "With 6 Cu a learned potential gave a lower structure that came too near its periodic image, such as an endless chain, so a larger cell may hold a lower and longer shape.", "With 3, 4, 5 and 6 Cu a reacted structure lies lower in r²SCAN+rVV10, so the intact ones that the energies use are only metastable."]}, "run_times": ["relaxations with a learned potential, and not DFT, 5 runs (54 atoms): 1 to 24 s each on one shared H100.", "search for a cluster's structures on the learned potential PET-MAD-S v1.6.0 (54 atoms): 295 s on 8 vCPUs (Intel Xeon).", "search for a cluster's structures on the learned potential PET-OMat-S v1.0.0 (54 atoms): 258 s on 8 vCPUs (AMD EPYC).", "r²SCAN+rVV10 points of a first look at a cluster, in the DFT code, 10 runs (54 atoms): 85 to 276 s each on 8 vCPUs (AMD EPYC, AMD EPYC 9755, Intel Xeon).", "r²SCAN+rVV10 points of a first look at a cluster (first steps chosen on PET-MAD-S v1.6.0, corrected to them), in the DFT code, 4 runs (54 atoms): 128 to 353 s each on 8 vCPUs (AMD EPYC 9755, Intel Xeon).", "r²SCAN+rVV10 points of a first look at a cluster (first steps chosen on PET-OMat-S v1.0.0, corrected to them), in the DFT code, 7 runs (54 atoms): 94 to 518 s each on 8 vCPUs (AMD EPYC, AMD EPYC 9755, Intel Xeon).", "r²SCAN+rVV10 points that relax a cluster, in the DFT code, 4 runs (54 atoms): 60 to 395 s each on 8 vCPUs (AMD EPYC, Intel Xeon).", "r²SCAN+rVV10 points that relax a cluster (first steps chosen on PET-OMat-S v1.0.0, corrected to them), in the DFT code, 3 runs (54 atoms): 83 to 231 s each on 8 vCPUs (AMD EPYC, AMD EPYC 9755, Intel Xeon).", "r²SCAN+rVV10 points that relax a cluster, with the search for lower states, in the DFT code, 4 runs (54 atoms): 287 to 873 s each on 16 vCPUs (AMD EPYC, AMD EPYC 9755, Intel Xeon).", "PBEsol points that relax a cluster, with the search for lower states, in the DFT code, 2 runs (54 atoms): 139 to 883 s each on 16 vCPUs (Intel Xeon, Intel Xeon 6975P-C).", "rev-vdW-DF2 points that relax a cluster, with the search for lower states, in the DFT code, 2 runs (54 atoms): 347 to 482 s each on 16 vCPUs (Intel Xeon).", "HSE06+D3(BJ) single point of a cluster on its slab, with the search for lower states, in the DFT code, 2 runs (54 atoms): 1,438 to 2,268 s each on 32 vCPUs (AMD EPYC 9755, Intel Xeon).", "r²SCAN+rVV10 single points of a cluster lifted off its slab, with the search for lower states, in the DFT code, 2 runs (6 atoms): 288 to 557 s each on 8 vCPUs (AMD EPYC 9755)."]}